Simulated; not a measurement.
{"formula": "La3NTe3", "space_group": "P2_1/c", "property": "Bader charges", "method": {"name": "r²SCAN+rVV10, with Bader's analysis of the density", "program": "our DFT code", "known_error": "In our tests on over 100 crystals, our DFT code's and VASP's mean charges of an element differed by 0.01 e in the median, and by about 0.3 e at most, in perchlorates, where our DFT code's match a calculation with all the electrons."}, "notes": ["Sites are numbered by element in the order of the structure's list, and are given only where an element's atoms differ by 0.05 e or more.", "A Bader charge is not an oxidation state: in a salt it's usually smaller, and in an alloy it also counts how the atoms share the space.", "Our own script averages the atoms' charges, and gives any maximum of the density on a bond between two like atoms of a non-metal or metalloid to those atoms.", "The values leave out spin–orbit coupling.", "The remaining notes are on the crystal's structure and ground state.", "The gap in r²SCAN+rVV10 is typically 20 to 30% too narrow, by our tests.", "With spin–orbit coupling a gap in r²SCAN+rVV10 is usually too narrow, so it needn't be nearer the real one than the gap without."], "caution": "The crystal's structure or ground state is in some doubt; see the notes after the results.", "values": {"mean_charges_e": {"La": 1.79, "N": -1.69, "Te": -1.22}, "charges_of_unlike_sites_e": {"La1": 1.84, "La2": 1.77, "La3": 1.75, "Te1": -1.19, "Te2": -1.23, "Te3": -1.25}, "mean_basin_volumes_Å3": {"La": 23.2, "N": 16.1, "Te": 46.6}}, "structure": {"cell": {"a": 8.596, "b": 12.649, "c": 8.691, "beta": 107.2}, "sites": [["La", "4e", 0.1094, 0.0221, 0.3538], ["La", "4e", 0.2769, 0.6928, 0.1998], ["La", "4e", 0.3278, 0.103, 0.7974], ["N", "4e", 0.1685, 0.5259, 0.1271], ["Te", "4e", -0.0023, 0.7336, 0.8459], ["Te", "4e", 0.2873, 0.547, 0.5714], ["Te", "4e", 0.4538, 0.1734, 0.4962]], "relaxed_in": "r²SCAN+rVV10", "starting_structure": "a guess, made by putting other elements into another crystal's structure, and relaxing or resizing it with learned potentials"}, "ground_state": {"method": "r²SCAN+rVV10", "program": "our DFT code", "energy_above_hull_meV_per_atom": 29, "magnetic_order": "none"}, "notes_on_the_results": {"notes": ["The remaining notes are on the crystal's structure and ground state.", "The ground state's band edges weren't searched for again with spin–orbit coupling, so its gap with that may be too wide."]}, "run_times": {"this_property": ["Our DFT code, r²SCAN+rVV10 single point with Bader charges (28 atoms, 48 k-points): 24 s on 16 vCPUs (AMD EPYC)."]}}